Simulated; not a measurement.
{"subject": "Diffusion of Cl along the coincidence interface of Mo(110) with Ti-terminated TiN(111)", "series": ["Solutes and the host's own atoms diffusing along the coincidence interface of Mo(110) with Ti-terminated TiN(111), in which the moving element changes", "Diffusion of Cl along interfaces of Mo (bcc), in which the liner or cap changes"], "method": "Plane-wave PAW r²SCAN, at a cutoff of 510 eV, with no spin–orbit coupling, zero-point energy, tunnelling or entropy. The periodic cell has 175 sites and one defect, 7.7 Å from its images. Its size is fixed, as are the atoms at its second interface, 13.5 Å away through the Mo and 9.6 Å on the other side. The perfect crystal's cell has 128 sites, and meshes that are about as dense. A learned potential proposed the defect's forms and the hops between them, some of several atoms at once, from 4.5 Å into the Mo, where heights are negative, to 1.0 Å beyond the interface. The guest wasn't tried on the sites of the TiN or inside that, where it may lie lower. An optimiser of ours then relaxed on r²SCAN's forces the forms that might be lowest, and the forms and saddles of the lowest routes, aiming at 0.03 eV/Å, on 4 k-points and with a Gaussian smearing of 0.25 eV. Those runs had no spin. It passed by those of the host's hops that the potential, corrected by the case's DFT results, put about 0.3 eV or more under their route's top. Hops in which atoms pass from site to site in a ring round the cell were left out. Each relaxed hop was traced from end to end, in steps that move no atom by more than about 1 Å, so a short one may have no points but its ends and its top. No frequencies were calculated. Each energy is a single point on 24 k-points, with a search for lower electronic states, extrapolated from a smearing of 0.15 eV. There the program solves a few k-points and interpolates to the rest, and the search's trials take a coarser mesh. The other methods are such single points on r²SCAN's deciding structures, on 24 k-points, scaled to their own volume of Mo: PBEsol (480 eV, lengths × 0.9932) and RPBE (480 eV, lengths × 1.008). Lengths, charges and moments are r²SCAN's. A route is a chain of hops that carries Cl on without end, at least partly along the named direction, and its migration barrier is its highest point over that defect's lowest form. A guest and its vacancy or extra atom travel together, within about half the cell's width, so routes on which they part are left out. Each activation energy counts from the lowest state in its own cell, so where the interface binds the mover it can have a higher one than the crystal and still carry more. An activation energy adds the cost of forming that defect from the lowest state of Cl in the same cell, with the host's atoms taken from or given to the perfect crystal.", "known_errors": "In random cases without a gap, a second search, twice as hard and on another potential, changed the easiest direction's value by 0.03 eV on average (2% of the mean value), and by over 0.1 eV in 4 of 32, and the other direction's by 0.02 eV on average (1% of the mean value), and by over 0.1 eV in 3 of 32. In tests, mostly of metals' grain boundaries, a new search in a cell of about twice the area changed the easiest direction's value by 0.15 eV on average (8% of the mean value), and by over 0.1 eV in 7 of 12, and the other direction's by 0.13 eV on average (6% of the mean value), and by over 0.1 eV in 3 of 11. One ordered boundary or interface at 0 K isn't a real one, which is more disordered and has many routes.", "lab_check": "This sort missed its lab check, of activation energies along wires' interfaces. Differences between liners or caps were off by 0.39 eV, or 128% of their measured size. Real liners and caps are often amorphous, and ours are crystals.", "clean_interface": {"method": "r²SCAN", "surface_cells_of_wire_and_partner": [14, 13], "angle_between_their_shortest_lattice_vectors_deg": 0.8, "wire_strain_percent": 0, "partner_principal_strains_percent": [0.2, -2.7], "wire_thickness_A": 13.5, "partner_thickness_A": 9.7, "wire_atoms_in_a_full_layer": 14, "wire_atoms_added_at_the_interface": 0, "wires_outer_layers": [{"atoms": 14, "spacing_from_the_partners_first_layer_A": 2.35}], "pairs_across_the_interface": {"Mo-N": {"shortest_A": 3.59}, "Mo-Ti": {"shortest_A": 2.71, "within_3.77_A": {"pairs_per_nm2": 51.9, "mean_A": 3.07}}}, "work_of_separation_J_m2": 5.09, "work_of_parting_one_layer_within_the_wire_J_m2": 6.05, "found_by": "learned potentials' searches over translations and the number of the wire's atoms, with the lowest forms relaxed in r²SCAN. The orientation and termination were chosen, and the interface was kept sharp."}, "in_the_perfect_crystal": [{"defect": "Cl on a site", "searched": {"PET-MAD": {"starts": 5, "forms": 1}, "r²SCAN": {"forms": 1}}, "forms": [{"form": "A", "Cl": {"neighbours_A": {"Mo": [2.49, 2.49, 2.49, 2.49]}, "next_atom_beyond_those_A": 2.77, "Voronoi_volume_A3": 15.7, "from_the_nearest_Mo_site_A": 0.47, "Bader_charge_e": -0.8}, "over_the_lowest_form_eV": {"r²SCAN": 0.0}}], "lowest_form_over_the_lowest_state_of_Cl_here_eV": {"r²SCAN": 0.0, "PBEsol": 0.0, "RPBE": 0.0}}, {"defect": "Cl in place of Mo, with one Mo vacancy", "not_calculated": "The learned potential put this defect's forms, and any routes that it found, over 1 eV above another's."}, {"defect": "Cl as an interstitial, or on a site beside an interstitial Mo atom", "searched": {"PET-MAD": {"starts": 42, "forms": 2, "paths": 99}, "r²SCAN": {"forms": 2, "paths": 4, "further_tops_looked_at": 4}}, "forms": [{"form": "A", "Cl": {"neighbours_A": {"Mo": [2.17, 2.17, 2.17, 2.17]}, "next_atom_beyond_those_A": 2.86, "Voronoi_volume_A3": 12.3, "from_the_nearest_Mo_site_A": 1.76, "Bader_charge_e": -0.99}, "over_the_lowest_form_eV": {"r²SCAN": 0.0}}], "lowest_form_over_the_lowest_state_of_Cl_here_eV": {"r²SCAN": 2.98, "PBEsol": 3.1, "RPBE": 2.91}, "main_hops": [{"hop": 1, "between_forms": ["A", "A"], "atoms_that_move_A": [["Cl", 1.11]], "Cl_at_the_top": {"neighbours_A": {"Mo": [2.15, 2.15, 2.17, 2.38, 2.4]}, "next_atom_beyond_those_A": 2.9, "Voronoi_volume_A3": 12.5, "Bader_charge_e": -0.99}, "top_over_its_two_ends_eV": {"r²SCAN": [0.09, 0.09]}, "top_over_the_lowest_form_eV": {"r²SCAN": 0.09}}], "lowest_route_in_any_direction": {"hops_in_a_repeat": 3, "repeat_A": 2.74, "highest_hop": 1, "migration_barrier_eV": {"r²SCAN": 0.09, "PBEsol": 0.06, "RPBE": 0.08}}}], "at_the_interface": [{"defect": "Cl on a site", "searched": {"PET-MAD": {"starts": 44, "forms": 28}, "r²SCAN": {"forms": 5}}, "forms": [{"form": "A", "Cl": {"height_A": -0.56, "neighbours_A": {"Ti": [2.44, 2.49, 2.57], "Mo": [2.5, 2.58, 2.65]}, "next_atom_beyond_those_A": 3.0, "Voronoi_volume_A3": 16.4, "from_the_nearest_Mo_site_A": 0.92, "Bader_charge_e": -0.97}, "over_the_lowest_form_eV": {"r²SCAN": 0.0}}, {"form": "B", "Cl": {"height_A": -0.56, "neighbours_A": {"Ti": [2.39, 2.54, 2.59], "Mo": [2.46, 2.59, 2.63]}, "next_atom_beyond_those_A": 2.99, "Voronoi_volume_A3": 16.5, "from_the_nearest_Mo_site_A": 1.0, "Bader_charge_e": -0.97}, "over_the_lowest_form_eV": {"r²SCAN": 0.03}}], "lowest_form_over_the_lowest_state_of_Cl_here_eV": {"r²SCAN": 0.0, "PBEsol": 0.0, "RPBE": 0.0}}, {"defect": "Cl in place of Mo, with one Mo vacancy", "not_calculated": "The learned potential put this defect's forms, and any routes that it found, over 1 eV above another's."}, {"defect": "Cl as an interstitial, or on a site beside an interstitial Mo atom", "searched": {"PET-MAD": {"starts": 332, "forms": 70, "paths": 266}, "r²SCAN": {"forms": 10, "paths": 5, "further_tops_looked_at": 8}}, "forms": [{"form": "A", "Cl": {"height_A": -0.33, "neighbours_A": {"Mo": [2.23, 2.23, 2.4, 2.48], "Ti": [2.26, 2.28]}, "next_atom_beyond_those_A": 2.87, "Voronoi_volume_A3": 11.8, "from_the_nearest_Mo_site_A": 1.79, "Bader_charge_e": -1.21}, "over_the_lowest_form_eV": {"r²SCAN": 0.0}}, {"form": "B", "Cl": {"height_A": -0.33, "neighbours_A": {"Mo": [2.22, 2.24, 2.44, 2.44], "Ti": [2.25, 2.28]}, "next_atom_beyond_those_A": 2.87, "Voronoi_volume_A3": 11.8, "from_the_nearest_Mo_site_A": 1.68, "Bader_charge_e": -1.21}, "over_the_lowest_form_eV": {"r²SCAN": 0.05}}, {"form": "C", "Cl": {"height_A": -0.12, "neighbours_A": {"Mo": [2.17, 2.25, 2.28], "Ti": [2.18, 2.27, 2.46]}, "next_atom_beyond_those_A": 2.91, "Voronoi_volume_A3": 11.6, "from_the_nearest_Mo_site_A": 1.61, "Bader_charge_e": -1.19}, "over_the_lowest_form_eV": {"r²SCAN": 1.2}}, {"form": "D", "Cl": {"height_A": -0.13, "neighbours_A": {"Mo": [2.13, 2.27, 2.29], "Ti": [2.14, 2.37, 2.41]}, "next_atom_beyond_those_A": 2.97, "Voronoi_volume_A3": 11.6, "from_the_nearest_Mo_site_A": 1.48, "Bader_charge_e": -1.18}, "over_the_lowest_form_eV": {"r²SCAN": 1.85}}], "lowest_form_over_the_lowest_state_of_Cl_here_eV": {"r²SCAN": 0.44, "PBEsol": 0.33, "RPBE": 0.52}, "main_hops": [{"hop": 1, "between_forms": ["C", "D"], "atoms_that_move_A": [["Cl", 3.14]], "Cl_at_the_top": {"height_A": -0.19, "neighbours_A": {"Mo": [2.16, 2.16], "Ti": [2.18, 2.23]}, "next_atom_beyond_those_A": 2.67, "Voronoi_volume_A3": 12.3, "Bader_charge_e": -1.14}, "top_over_its_two_ends_eV": {"r²SCAN": [1.0, 0.35]}, "top_over_the_lowest_form_eV": {"r²SCAN": 2.19}}], "lowest_route_along_[-111]": {"hops_in_a_repeat": 7, "repeat_A": {"[-111]": 1.82, "[1-12]": 12.86}, "highest_hop": 1, "migration_barrier_eV": {"r²SCAN": 2.19, "PBEsol": 2.22, "RPBE": 2.05}}, "lowest_route_along_[1-12]": {"hops_in_a_repeat": 7, "repeat_A": {"[-111]": 1.82, "[1-12]": 12.86}, "highest_hop": 1, "migration_barrier_eV": {"r²SCAN": 2.19, "PBEsol": 2.22, "RPBE": 2.05}}}], "result": {"in the perfect crystal": {"carried_in_r²SCAN_by": "Cl as an interstitial, or on a site beside an interstitial Mo atom", "activation_energy_eV": {"r²SCAN": 3.07, "PBEsol": 3.16, "RPBE": 2.99}}, "along [-111]": {"carried_in_r²SCAN_by": "Cl as an interstitial, or on a site beside an interstitial Mo atom", "activation_energy_eV": {"r²SCAN": 2.64, "PBEsol": 2.55, "RPBE": 2.56}}, "along [1-12]": {"carried_in_r²SCAN_by": "Cl as an interstitial, or on a site beside an interstitial Mo atom", "activation_energy_eV": {"r²SCAN": 2.64, "PBEsol": 2.55, "RPBE": 2.56}}, "segregation_energy_eV_negative_if_bound": {"r²SCAN": -1.62, "PBEsol": -1.34, "RPBE": -1.38}, "easiest_top_over_the_lowest_state_in_the_perfect_crystal_eV": {"r²SCAN": 1.01, "PBEsol": 1.22, "RPBE": 1.18}, "easiest_direction_less_the_perfect_crystal_eV": {"r²SCAN": -0.43, "PBEsol": -0.61, "RPBE": -0.43}, "agreement": "The methods agree on the sign. In r²SCAN, PBEsol and RPBE the activation energy is lower along the interface. They span 0.18 eV, or 30% of the largest.", "with_the_segregation_energy_counted": {"about": "That difference plus the segregation energy is the change in the activation energy of the flux of Cl, while it's dilute and in equilibrium with the perfect crystal. A strongly bound one soon fills its sites, and then gains less.", "easiest_direction_less_the_perfect_crystal_eV": {"r²SCAN": -2.06, "PBEsol": -1.95, "RPBE": -1.81}, "agreement": "The methods agree on the sign. In r²SCAN, PBEsol and RPBE that flux has a lower activation energy along the interface. They span 0.25 eV, or 12% of the largest."}, "log10_rates": {"about": "The common logarithm of (kT/h) exp(−E/kT), per second, with that activation energy as E. The prefactor is assumed, and entropies and correlation are left out, so it may be off by a few powers of ten.", "at_100_C": {"easiest direction": {"r²SCAN": -22.8, "PBEsol": -21.5, "RPBE": -21.7, "spread": 1.3}, "perfect crystal": {"r²SCAN": -28.6, "PBEsol": -29.8, "RPBE": -27.5, "spread": 2.3}}, "at_400_C": {"easiest direction": {"r²SCAN": -6.6, "PBEsol": -5.9, "RPBE": -6.0, "spread": 0.7}, "perfect crystal": {"r²SCAN": -9.8, "PBEsol": -10.5, "RPBE": -9.2, "spread": 1.3}}}}, "structures": {"of": "Cl as an interstitial, or on a site beside an interstitial Mo atom, at the interface, relaxed in r²SCAN", "cell_A": [[7.2762, 2.5725, 0.0], [-1.819, 12.8626, 0.0], [1.4082, 1.3979, 23.1221]], "interface_at_z_A": 11.56, "symbols": "N N N N N N N N N N N N N Ti Ti Ti Ti Ti Ti Ti Ti Ti Ti Ti Ti Ti Mo Mo Mo Mo Mo Mo Mo Mo Mo Mo Mo Mo Mo Mo Ti Ti Ti Ti Ti Ti Ti Ti Ti Ti Ti Ti Ti N N N N N N N N N N N N N Ti Ti Ti Ti Ti Ti Ti Ti Ti Ti Ti Ti Ti N N N N N N N N N N N N N Ti Ti Ti Ti Ti Ti Ti Ti Ti Ti Ti Ti Ti Mo Mo Mo Mo Mo Mo Mo Mo Mo Mo Mo Mo Mo Mo Mo Mo Mo Mo Mo Mo Mo Mo Mo Mo Mo Mo Mo Mo Mo Mo Mo Mo Mo Mo Mo Mo Mo Mo Mo Mo Mo Mo Mo Mo Mo Mo Mo Mo Mo Mo Mo Mo Mo Mo Mo Mo Mo Mo Mo Mo Mo Mo Mo Mo Mo Mo Mo Mo Mo Mo Cl", "lowest_form_A": [[0.02, 13.75, 18.85], [1.5, 11.16, 18.86], [6.19, 3.46, 18.85], [5.85, 13.73, 18.86], [7.36, 11.15, 18.87], [1.68, 6.02, 18.86], [2.94, 13.74, 18.85], [4.42, 11.15, 18.86], [5.99, 8.58, 18.86], [7.6, 6.03, 18.85], [3.03, 8.58, 18.87], [4.64, 6.02, 18.85], [3.26, 3.46, 18.85], [1.85, 2.61, 20.04], [1.47, 12.88, 20.05], [6.18, 5.19, 20.03], [5.85, 15.46, 20.05], [-0.0, 10.3, 20.05], [1.55, 7.74, 20.03], [4.77, 2.6, 20.05], [4.37, 12.88, 20.05], [5.86, 10.31, 20.04], [7.5, 7.76, 20.02], [2.92, 10.3, 20.05], [4.52, 7.74, 20.02], [3.21, 5.19, 20.02], [-0.44, 14.19, 22.39], [3.23, 3.9, 22.43], [2.43, 6.52, 22.39], [1.53, 9.12, 22.4], [0.56, 11.66, 22.37], [5.93, 3.9, 22.41], [5.13, 6.5, 22.4], [4.26, 9.12, 22.4], [3.32, 11.68, 22.38], [2.31, 14.2, 22.38], [7.82, 6.48, 22.42], [6.98, 9.1, 22.39], [6.07, 11.69, 22.39], [5.07, 14.22, 22.37], [4.37, 12.89, 12.76], [6.08, 10.34, 12.9], [1.43, 12.88, 12.74], [2.96, 10.29, 12.86], [4.67, 7.74, 12.78], [6.18, 5.18, 12.73], [0.05, 10.31, 12.78], [1.71, 7.73, 12.77], [3.27, 5.17, 12.73], [4.71, 2.6, 12.73], [0.34, 5.17, 12.74], [1.81, 2.6, 12.73], [5.8, 15.46, 12.73], [2.95, 12.03, 13.95], [4.55, 9.45, 13.97], [0.01, 12.03, 13.94], [1.55, 9.44, 13.97], [3.18, 6.9, 13.92], [4.7, 4.32, 13.92], [5.89, 12.05, 13.97], [0.25, 6.88, 13.95], [1.78, 4.32, 13.92], [3.26, 1.74, 13.93], [6.12, 6.9, 13.92], [7.62, 4.31, 13.93], [4.36, 14.59, 13.93], [2.91, 13.74, 15.13], [4.46, 11.17, 15.17], [-0.02, 13.74, 15.13], [1.51, 11.18, 15.15], [3.08, 8.6, 15.17], [4.64, 6.03, 15.14], [5.85, 13.74, 15.14], [0.14, 8.6, 15.17], [1.71, 6.03, 15.14], [3.23, 3.46, 15.13], [6.04, 8.59, 15.17], [7.57, 6.03, 15.13], [6.15, 3.45, 15.13], [1.48, 12.89, 16.4], [3.01, 10.31, 16.42], [5.83, 15.46, 16.4], [0.06, 10.32, 16.42], [1.63, 7.73, 16.41], [3.2, 5.16, 16.39], [4.41, 12.89, 16.41], [5.96, 10.31, 16.42], [7.54, 7.73, 16.4], [1.79, 2.6, 16.39], [4.58, 7.73, 16.4], [6.14, 5.17, 16.39], [4.72, 2.6, 16.39], [1.47, 14.6, 17.66], [2.97, 12.02, 17.66], [7.63, 4.31, 17.66], [0.05, 12.02, 17.66], [1.56, 9.44, 17.66], [3.13, 6.87, 17.65], [4.4, 14.6, 17.66], [5.9, 12.01, 17.66], [7.45, 9.44, 17.65], [1.75, 4.31, 17.65], [4.5, 9.44, 17.66], [6.08, 6.88, 17.65], [4.69, 4.31, 17.65], [4.59, 14.11, 1.46], [0.95, 1.25, 1.48], [0.06, 3.82, 1.51], [6.45, 8.97, 1.48], [5.52, 11.55, 1.46], [1.86, 14.11, 1.47], [2.77, 3.82, 1.5], [1.9, 6.4, 1.5], [0.98, 8.98, 1.46], [0.05, 11.55, 1.46], [5.5, 3.82, 1.5], [4.62, 6.4, 1.51], [3.72, 8.97, 1.47], [2.79, 11.55, 1.45], [3.7, 12.83, 3.68], [5.51, 15.41, 3.69], [6.43, 5.11, 3.71], [5.52, 7.69, 3.7], [4.61, 10.26, 3.68], [0.97, 12.83, 3.69], [1.88, 2.54, 3.71], [0.97, 5.11, 3.71], [0.06, 7.69, 3.69], [-0.85, 10.26, 3.67], [4.6, 2.54, 3.7], [3.7, 5.11, 3.71], [2.79, 7.69, 3.69], [1.88, 10.26, 3.68], [2.79, 11.56, 5.91], [4.61, 14.13, 5.91], [5.52, 3.83, 5.93], [4.61, 6.4, 5.92], [3.7, 8.98, 5.91], [0.08, 11.56, 5.9], [0.98, 1.27, 5.93], [0.05, 3.83, 5.94], [6.42, 8.97, 5.92], [5.52, 11.55, 5.9], [1.89, 14.13, 5.93], [2.78, 3.83, 5.94], [1.86, 6.39, 5.91], [0.97, 8.98, 5.89], [1.91, 10.27, 8.11], [3.74, 12.86, 8.12], [4.62, 2.55, 8.16], [3.68, 5.09, 8.16], [2.74, 7.63, 8.07], [-0.8, 10.34, 8.05], [5.54, 15.44, 8.14], [6.42, 5.11, 8.16], [5.48, 7.67, 8.14], [4.61, 10.27, 8.1], [1.0, 12.87, 8.14], [1.88, 2.55, 8.17], [0.94, 5.1, 8.16], [0.03, 7.69, 8.12], [0.95, 8.99, 10.34], [2.78, 11.65, 10.29], [1.97, 14.17, 10.38], [2.76, 3.81, 10.39], [1.78, 6.3, 10.37], [5.74, 11.91, 10.24], [4.69, 14.24, 10.36], [5.54, 3.84, 10.4], [4.55, 6.3, 10.38], [3.44, 8.62, 10.29], [0.16, 11.66, 10.35], [1.03, 1.29, 10.39], [7.28, 6.37, 10.39], [6.39, 8.91, 10.35], [4.55, 10.31, 11.23]], "top_of_the_easiest_route_A": [[0.02, 13.75, 18.85], [1.5, 11.16, 18.86], [6.19, 3.46, 18.85], [5.85, 13.73, 18.86], [7.36, 11.15, 18.87], [1.68, 6.02, 18.86], [2.94, 13.74, 18.85], [4.42, 11.15, 18.86], [5.99, 8.58, 18.86], [7.6, 6.03, 18.85], [3.03, 8.58, 18.87], [4.64, 6.02, 18.85], [3.26, 3.46, 18.85], [1.85, 2.61, 20.04], [1.47, 12.88, 20.05], [6.18, 5.19, 20.03], [5.85, 15.46, 20.05], [-0.0, 10.3, 20.05], [1.55, 7.74, 20.03], [4.77, 2.6, 20.05], [4.37, 12.88, 20.05], [5.86, 10.31, 20.04], [7.5, 7.76, 20.02], [2.92, 10.3, 20.05], [4.52, 7.74, 20.02], [3.21, 5.19, 20.02], [-0.44, 14.19, 22.39], [3.23, 3.9, 22.43], [2.43, 6.52, 22.39], [1.53, 9.12, 22.4], [0.56, 11.66, 22.37], [5.93, 3.9, 22.41], [5.13, 6.5, 22.4], [4.26, 9.12, 22.4], [3.32, 11.68, 22.38], [2.31, 14.2, 22.38], [7.82, 6.48, 22.42], [6.98, 9.1, 22.39], [6.07, 11.69, 22.39], [5.07, 14.22, 22.37], [4.37, 12.85, 12.74], [6.0, 10.31, 12.74], [1.44, 12.86, 12.77], [3.02, 10.28, 12.78], [4.68, 7.74, 12.73], [6.16, 5.17, 12.74], [0.04, 10.31, 12.74], [1.7, 7.76, 12.78], [3.26, 5.19, 12.75], [4.82, 2.56, 12.9], [0.32, 5.2, 12.73], [1.69, 2.65, 12.94], [5.81, 15.46, 12.74], [2.95, 12.02, 13.94], [4.54, 9.46, 13.91], [0.02, 12.02, 13.95], [1.57, 9.46, 13.94], [3.18, 6.9, 13.91], [4.69, 4.32, 13.95], [5.9, 12.02, 13.93], [0.22, 6.91, 13.92], [1.77, 4.37, 13.96], [3.26, 1.72, 14.0], [6.11, 6.91, 13.93], [7.58, 4.29, 13.99], [4.41, 14.56, 13.99], [2.92, 13.71, 15.17], [4.46, 11.17, 15.14], [-0.01, 13.73, 15.18], [1.52, 11.16, 15.14], [3.09, 8.6, 15.15], [4.63, 6.04, 15.14], [5.86, 13.73, 15.14], [0.14, 8.6, 15.14], [1.69, 6.04, 15.14], [3.22, 3.46, 15.18], [6.02, 8.62, 15.13], [7.55, 6.06, 15.16], [6.16, 3.47, 15.17], [1.48, 12.88, 16.41], [3.01, 10.3, 16.4], [5.83, 15.45, 16.42], [0.07, 10.3, 16.41], [1.63, 7.74, 16.4], [3.2, 5.18, 16.4], [4.42, 12.87, 16.41], [5.96, 10.31, 16.4], [7.52, 7.75, 16.4], [1.78, 2.6, 16.41], [4.58, 7.74, 16.39], [6.13, 5.18, 16.4], [4.72, 2.59, 16.41], [1.47, 14.6, 17.67], [2.97, 12.01, 17.66], [7.63, 4.32, 17.67], [0.05, 12.02, 17.66], [1.56, 9.44, 17.66], [3.12, 6.88, 17.65], [4.4, 14.6, 17.66], [5.9, 12.01, 17.65], [7.45, 9.44, 17.65], [1.75, 4.31, 17.66], [4.5, 9.44, 17.65], [6.07, 6.88, 17.65], [4.69, 4.32, 17.67], [4.6, 14.12, 1.46], [0.96, 1.25, 1.48], [0.06, 3.82, 1.51], [6.45, 8.97, 1.47], [5.52, 11.55, 1.45], [1.87, 14.11, 1.47], [2.78, 3.82, 1.5], [1.9, 6.4, 1.49], [0.98, 8.98, 1.46], [0.05, 11.55, 1.45], [5.5, 3.82, 1.49], [4.62, 6.4, 1.5], [3.72, 8.97, 1.46], [2.79, 11.55, 1.45], [3.7, 12.84, 3.67], [5.52, 15.41, 3.69], [6.43, 5.11, 3.7], [5.52, 7.69, 3.69], [4.61, 10.27, 3.67], [0.97, 12.84, 3.68], [1.88, 2.54, 3.7], [0.97, 5.12, 3.69], [0.07, 7.69, 3.67], [-0.84, 10.26, 3.67], [4.61, 2.54, 3.7], [3.7, 5.11, 3.7], [2.79, 7.69, 3.68], [1.89, 10.26, 3.66], [2.8, 11.55, 5.88], [4.63, 14.13, 5.91], [5.53, 3.83, 5.93], [4.61, 6.41, 5.9], [3.71, 8.98, 5.89], [0.08, 11.55, 5.9], [0.98, 1.27, 5.93], [0.05, 3.83, 5.92], [6.42, 8.99, 5.88], [5.54, 11.55, 5.87], [1.91, 14.12, 5.91], [2.78, 3.84, 5.91], [1.88, 6.41, 5.9], [0.98, 8.98, 5.88], [1.91, 10.26, 8.09], [3.79, 12.81, 8.05], [4.65, 2.57, 8.13], [3.7, 5.14, 8.09], [2.76, 7.7, 8.1], [-0.8, 10.27, 8.11], [5.56, 15.41, 8.15], [6.42, 5.12, 8.16], [5.48, 7.7, 8.12], [4.62, 10.26, 8.08], [1.0, 12.83, 8.1], [1.88, 2.53, 8.12], [0.88, 5.16, 8.06], [0.04, 7.71, 8.08], [0.95, 9.0, 10.38], [2.92, 11.45, 10.33], [2.29, 13.82, 10.21], [2.48, 4.18, 10.16], [1.72, 6.5, 10.36], [5.59, 11.57, 10.33], [4.86, 14.14, 10.39], [5.55, 3.79, 10.38], [4.5, 6.36, 10.36], [3.64, 8.93, 10.38], [0.22, 11.6, 10.34], [7.16, 6.42, 10.39], [6.31, 8.95, 10.35], [1.03, 1.34, 10.39], [3.2, 2.54, 11.37]]}, "run_times": ["search for forms and paths on the learned potential PET-MAD, 17 runs (127 to 176 atoms): 3 to 2,077 s each on 8 vCPUs (AMD EPYC, Intel Xeon).", "search for forms and paths on the learned potential PET-MAD, 2 runs (174 to 176 atoms): 3,602 to 4,439 s each on 16 vCPUs (AMD EPYC).", "r²SCAN relaxations of forms, paths and saddles in the DFT code, 20 runs (175 to 176 atoms): 169 to 3,763 s each on 16 vCPUs (AMD EPYC, AMD EPYC 9755, Intel Xeon, Intel Xeon 6975P-C, Intel Xeon Platinum 8259CL, Intel Xeon Platinum 8488C).", "r²SCAN single point, with a search for lower electronic states, in the DFT code, 7 runs (175 to 176 atoms): 49 to 62 s each on one H100.", "PBEsol stresses of the perfect crystal, for its lattice, in the DFT code (1 atoms): 5 s on 16 vCPUs (AMD EPYC).", "PBEsol single point, with a search for lower electronic states, in the DFT code, 5 runs (175 to 176 atoms): 27 to 48 s each on one H100.", "RPBE stresses of the perfect crystal, for its lattice, in the DFT code (1 atoms): 4 s on 16 vCPUs (AMD EPYC).", "RPBE single point, with a search for lower electronic states, in the DFT code, 5 runs (175 to 176 atoms): 28 to 32 s each on one H100.", "r²SCAN single point, with a search for lower electronic states, in the DFT code (175 atoms): 56 s on one H200.", "PBEsol single point, with a search for lower electronic states, in the DFT code (175 atoms): 27 s on one H200.", "RPBE single point, with a search for lower electronic states, in the DFT code (175 atoms): 27 s on one H200.", "r²SCAN relaxations of forms, paths and saddles in the DFT code, 10 runs (128 to 129 atoms): 244 to 3,765 s each on 8 vCPUs (AMD EPYC, AMD EPYC 9755, Intel Xeon).", "r²SCAN single point, with a search for lower electronic states, in the DFT code, 4 runs (128 to 129 atoms): 344 to 752 s each on 16 vCPUs (AMD EPYC, Intel Xeon).", "PBEsol single point, with a search for lower electronic states, in the DFT code, 4 runs (128 to 129 atoms): 217 to 581 s each on 16 vCPUs (AMD EPYC, AMD EPYC 9R45, Intel Xeon).", "RPBE single point, with a search for lower electronic states, in the DFT code, 4 runs (128 to 129 atoms): 160 to 485 s each on 16 vCPUs (AMD EPYC, Intel Xeon)."]}